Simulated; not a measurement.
{"material": "I4/mcm AgAuF₄(112) on Pnma YF₃(101)", "family": "junctions of semiconductors and insulators", "design": {"substrate": "YF3", "film": "AgAuF4", "fit": 1}, "method": "One abrupt interface between two stoichiometric slabs in vacuum, at 0 K, with the film strained to the substrate. Indices are on the axes of each space group's standard setting. Each crystal was relaxed beforehand in r²SCAN+rVV10 in VASP. The learned potential PET-MAD ranked its faces and endings, and with D3 chose the arrangement, and but for magnetic metals and some other magnets set the film's thinning and inner displacements and each slab's far face, which DFT holds as they are. r²SCAN+rVV10 in our DFT code (PAW, 480 eV, dipole correction) relaxed up to 6 Å on each side of the interface, and the same atoms of each slab alone, for up to three pairs of endings. The values are those of the pair with the highest work of separation less the cost of its two cuts, which is the potential's less what the bare slabs gain in DFT. Band edges are those of the unstrained bulk crystals in HSE06, plus any spin–orbit shift from r²SCAN in VASP, lined up by the atoms' potentials in each slab's middle, and followed to the interface along any field there.", "check_against_measurements": {"summary": "The valence offsets were compared with published measurements on 103 pairs, whatever face was measured, and the conduction offsets on 40, many of them derived from measured gaps. They were 0.91 and 0.93 eV off (root mean square). Half of the valence offsets were within 0.38 eV, but 19 missed by over 1 eV, and the worst by 3.9 eV. Sorted afterwards, those with a face that is said to be made neutral by a partly filled plane, or with a warning of a field, did no better than predicting no change, and those with a gap of over 6 eV were about 1.2 eV off. The work and the dipole are unchecked. About a fifth of the library was added after this comparison: most of its magnets, ordered alloys and semimetals, every crystal of over 24 atoms, and those with Pr, Nd or a noble gas.", "properties": {"valence offset": {"bar": "missed, with a mean error in a change of 0.92 eV, against a bar of 0.35 and 1.76 for predicting no change", "least_change_taken_as_resolved": "0.95 eV"}, "conduction offset": {"bar": "missed, with a mean error in a change of 0.70 eV, against a bar of 0.35 and 1.42 for predicting no change", "least_change_taken_as_resolved": "0.95 eV"}}}, "known_limit": "Our DFT code often warns that a k-mesh, which is shifted off Γ, lacks the crystal's symmetry. For 107 bulk crystals with that warning, the HSE06 gaps were within 0.1 eV of VASP's. Its effect on the slabs is untested.", "warnings": ["Nothing tests how far the two crystals would react in time, or whether this interface could be grown. Other faces, endings or oxygen contents can give very different values."], "caution": "Some of these results are doubtful; see the notes after them.", "substrate": {"formula": "YF3", "space_group": "Pnma", "lattice_lengths_A": [6.37, 6.835, 4.34], "face": "(101)", "cells_in_the_ending": 1, "outer_planes_before_relaxing": "F, F at 0.6 Å, F₂ at 1.0 Å, Y at 1.3 Å (the cut goes through a plane of F₂, and leaves it partly filled, with F)", "on_the_relaxed_bare_face": "each element's outermost atom lies at a depth of 0.0 Å for F and 1.3 Å for Y", "hse06_gap_eV": 10.31, "r2scan_rvv10_gap_without_spin_orbit_coupling_eV": 8.72, "spin_orbit_coupling_included": true, "bare_ionisation_energy_eV": 10.91, "bare_electron_affinity_eV": 0.6}, "film": {"formula": "AgAuF4", "space_group": "I4/mcm", "lattice_lengths_A": [5.623, 5.623, 10.803], "face": "(112)", "cells_in_the_ending": 1, "outer_planes_before_relaxing": "F, F₂ at 1.1 Å, Ag₂Au₂F at 1.9 Å, F at 2.2 Å", "on_the_relaxed_bare_face": "each element's outermost atom lies at a depth of 0.0 Å for F, 1.9 Å for Au and 2.0 Å for Ag", "note": "The lattice lengths are the unstrained crystal's, and the bare levels the strained film's.", "hse06_gap_eV": 2.3, "r2scan_rvv10_gap_without_spin_orbit_coupling_eV": 1.03, "spin_orbit_coupling_included": true, "bare_ionisation_energy_eV": 8.19, "bare_electron_affinity_eV": 5.89}, "fit": "1 cell of AgAuF₄(112) on 1 of YF₃(101), with [11-1] along [010], in 52.7 Å² and 180 atoms; the film is strained by +1.9% and −3.1% in the plane and +0.9% along its normal", "values": {"valence_offset_eV": 2.3, "conduction_offset_eV": -5.71, "work_of_separation_J_per_m2": 0.63, "shortest_distance_across_A": 2.21, "interface_dipole_eV": -0.42, "alignment": "straddling (type I), with the lower conduction edge in AgAuF₄ and the higher valence edge in AgAuF₄"}, "standard_errors": {}, "definitions": {"valence_offset_eV": "The film's valence edge less the substrate's.", "conduction_offset_eV": "The film's conduction edge less the substrate's.", "work_of_separation_J_per_m2": "The energy to part the interface into two relaxed slabs, with the film still strained.", "shortest_distance_across_A": "The shortest distance between an atom of the substrate and one of the film.", "interface_dipole_eV": "How far joining raises the film's levels against the substrate's, from where a common vacuum level puts them."}, "search": ["the learned potential PET-MAD, with D3's dispersion, relaxed 32 placings, and has a work of separation of 0.64 J/m² for this one", "YF₃ ends, before relaxing and in one cell of its face, in F, F at 0.6 Å, F₂ at 1.0 Å, Y at 1.3 Å (the cut goes through a plane of F₂, and leaves it partly filled, with F)", "AgAuF₄ ends, before relaxing and in one cell of its face, in F, F₂ at 1.1 Å, Ag₂Au₂F at 1.9 Å, F at 2.2 Å"], "other_endings": [], "bonding": "shortest distance across 2.21 Å (Ag–F, the film's atom first); contacts within 1.17 times their covalent radii and 0.7 Å of both atoms' shortest: Ag–F 3.8 per nm² at 2.21–2.34 Å, F–Y 3.8 per nm² at 2.30–2.50 Å", "structure": {"cell_A": [[6.835, 0.0, 0.0], [0.0, 7.708, 0.0], [0.0, 0.0, 60.48]], "symbols": "F F F F Y Y F F F F Y Y F F F F F F F F Y Y F F F F Y Y F F F F F F F F Y Y F F F F Y Y F F F F F F F F Y Y F F F F Y Y F F F F F F F F Y Y F F F F Y Y F F F F F F F F Y Y F F F F Y Y F F F F F F F F Ag Ag Au Au F F F F F F F F Ag Ag Au Au F F F F F F F F Ag Ag Au Au F F F F F F F F Ag Ag Au Au F F F F F F F F Ag Ag Au Au F F F F F F F F Ag Ag Au Au F F F F F F F F Ag Ag Au Au F F F F", "substrate_atoms": 96, "positions_from_the_learned_potential_A": [[1.71, 5.77, 7.65], [1.71, 2.04, 8.19], [3.79, 0.32, 8.41], [6.47, 0.32, 8.41], [1.71, 4.05, 8.98], [1.71, 7.63, 9.08], [3.89, 3.42, 9.2], [6.36, 3.42, 9.2], [3.09, 5.75, 9.76], [0.33, 5.75, 9.76], [5.13, 1.41, 9.75], [5.13, 4.99, 10.38], [2.98, 1.25, 10.6], [0.44, 1.25, 10.6], [5.13, 7.21, 10.99], [1.71, 3.67, 11.17], [5.13, 2.98, 11.54], [1.71, 7.03, 11.87], [3.86, 5.31, 12.21], [6.39, 5.31, 12.21], [1.71, 1.48, 12.47], [1.71, 5.08, 12.98], [3.86, 0.91, 13.02], [6.39, 0.91, 13.02], [2.99, 3.23, 13.38], [0.43, 3.23, 13.38], [5.13, 6.76, 13.46], [5.13, 2.6, 13.9], [2.99, 6.51, 14.23], [0.43, 6.51, 14.23], [5.13, 4.8, 14.62], [1.71, 1.16, 14.77], [5.13, 0.53, 15.23], [1.71, 4.6, 15.38], [3.85, 2.89, 15.78], [6.4, 2.89, 15.78], [1.71, 6.79, 16.1], [1.71, 2.63, 16.55], [3.85, 6.17, 16.62], [6.4, 6.17, 16.62], [2.99, 0.78, 16.97], [0.43, 0.78, 16.97], [5.13, 4.32, 17.04], [5.13, 0.16, 17.49], [2.99, 4.06, 17.81], [0.43, 4.06, 17.81], [5.13, 2.35, 18.21], [1.71, 6.43, 18.36], [5.13, 5.79, 18.82], [1.71, 2.16, 18.97], [3.85, 0.45, 19.37], [6.4, 0.45, 19.37], [1.71, 4.35, 19.69], [1.71, 0.19, 20.14], [3.85, 3.72, 20.21], [6.4, 3.72, 20.21], [2.99, 6.05, 20.56], [0.43, 6.05, 20.56], [5.13, 1.88, 20.63], [5.13, 5.42, 21.08], [2.99, 1.62, 21.4], [0.43, 1.62, 21.4], [5.13, 7.62, 21.8], [1.71, 3.98, 21.95], [5.13, 3.35, 22.41], [1.71, 7.42, 22.56], [3.85, 5.71, 22.95], [6.4, 5.71, 22.95], [1.71, 1.91, 23.28], [1.71, 5.45, 23.76], [3.85, 1.28, 23.8], [6.4, 1.28, 23.8], [2.98, 3.6, 24.13], [0.44, 3.6, 24.12], [5.13, 7.13, 24.25], [5.13, 2.98, 24.68], [2.98, 6.91, 24.97], [0.45, 6.91, 24.97], [5.14, 5.17, 25.36], [1.7, 1.55, 25.63], [5.12, 0.88, 26.03], [1.72, 5.02, 26.17], [3.84, 3.26, 26.51], [6.42, 3.22, 26.5], [1.71, 7.25, 26.88], [1.71, 3.12, 27.43], [3.83, 6.55, 27.34], [6.44, 6.58, 27.34], [3.0, 1.22, 27.9], [0.45, 1.18, 27.99], [5.14, 4.64, 27.82], [5.11, 0.48, 28.28], [3.12, 4.26, 28.69], [0.35, 4.36, 28.57], [5.21, 2.58, 28.95], [5.18, 6.21, 29.43], [1.74, 0.25, 52.83], [2.77, 5.44, 51.59], [2.77, 2.76, 51.59], [6.33, 0.25, 51.31], [4.88, 2.12, 50.82], [4.89, 6.08, 50.82], [1.43, 0.25, 50.96], [1.55, 4.1, 50.92], [3.35, 0.24, 50.57], [0.29, 2.77, 50.25], [0.29, 5.44, 50.25], [4.25, 4.1, 49.53], [1.12, 0.25, 49.0], [5.04, 1.59, 48.42], [5.04, 6.61, 48.41], [1.99, 4.11, 47.96], [0.49, 6.03, 47.67], [0.5, 2.18, 47.68], [3.92, 4.1, 47.61], [3.89, 0.25, 47.6], [5.85, 4.1, 47.3], [2.73, 6.65, 46.76], [2.74, 1.56, 46.77], [6.59, 0.25, 46.33], [3.63, 4.1, 45.67], [0.64, 5.41, 45.23], [0.64, 2.8, 45.23], [4.36, 0.25, 44.69], [2.89, 2.17, 44.38], [2.89, 6.04, 44.38], [6.31, 0.25, 44.38], [6.31, 4.1, 44.38], [1.41, 0.25, 44.07], [5.14, 2.8, 43.53], [5.14, 5.41, 43.54], [2.15, 4.1, 43.1], [6.03, 0.25, 42.44], [3.04, 1.56, 42.0], [3.04, 6.65, 42.0], [6.77, 4.1, 41.46], [5.29, 6.02, 41.15], [5.29, 2.18, 41.15], [1.87, 4.1, 41.15], [1.87, 0.25, 41.15], [3.82, 4.1, 40.84], [0.7, 6.65, 40.3], [0.71, 1.56, 40.3], [4.55, 0.25, 39.86], [1.6, 4.1, 39.2], [5.44, 5.41, 38.77], [5.45, 2.8, 38.77], [2.33, 0.25, 38.23], [0.86, 2.17, 37.92], [0.86, 6.04, 37.92], [4.28, 0.25, 37.92], [4.28, 4.1, 37.92], [6.22, 0.25, 37.61], [3.11, 2.8, 37.07], [3.11, 5.41, 37.07], [0.12, 4.1, 36.63], [4.0, 0.25, 35.97], [1.06, 1.57, 35.33], [0.96, 6.62, 35.47], [4.74, 4.04, 35.0], [3.22, 6.03, 34.73], [3.27, 2.14, 34.42], [6.67, 4.06, 34.71], [6.68, 0.24, 34.59], [1.77, 4.08, 34.37], [5.48, 6.59, 33.88], [5.56, 1.54, 33.68], [2.23, 1.02, 32.6], [6.37, 4.03, 32.79], [3.12, 5.75, 32.35], [3.8, 3.15, 31.9], [0.11, 0.25, 31.04], [5.87, 2.38, 31.24], [5.44, 5.95, 31.62], [2.07, 0.24, 30.82], [2.26, 4.25, 31.4], [4.01, 0.49, 30.5], [1.4, 2.79, 30.44], [0.77, 5.41, 31.02], [1.89, 6.93, 29.14]], "relaxed_positions_A": [[1.71, 5.77, 7.65], [1.71, 2.04, 8.19], [3.79, 0.32, 8.41], [6.47, 0.32, 8.41], [1.71, 4.05, 8.98], [1.71, 7.63, 9.08], [3.89, 3.42, 9.2], [6.36, 3.42, 9.2], [3.09, 5.75, 9.76], [0.33, 5.75, 9.76], [5.13, 1.41, 9.75], [5.13, 4.99, 10.38], [2.98, 1.25, 10.6], [0.44, 1.25, 10.6], [5.13, 7.21, 10.99], [1.71, 3.67, 11.17], [5.13, 2.98, 11.54], [1.71, 7.03, 11.87], [3.86, 5.31, 12.21], [6.39, 5.31, 12.21], [1.71, 1.48, 12.47], [1.71, 5.08, 12.98], [3.86, 0.91, 13.02], [6.39, 0.91, 13.02], [2.99, 3.23, 13.38], [0.43, 3.23, 13.38], [5.13, 6.76, 13.46], [5.13, 2.6, 13.9], [2.99, 6.51, 14.23], [0.43, 6.51, 14.23], [5.13, 4.8, 14.62], [1.71, 1.16, 14.77], [5.13, 0.53, 15.23], [1.71, 4.6, 15.38], [3.85, 2.89, 15.78], [6.4, 2.89, 15.78], [1.71, 6.79, 16.1], [1.71, 2.63, 16.55], [3.85, 6.17, 16.62], [6.4, 6.17, 16.62], [2.99, 0.78, 16.97], [0.43, 0.78, 16.97], [5.13, 4.32, 17.04], [5.13, 0.16, 17.49], [2.99, 4.06, 17.81], [0.43, 4.06, 17.81], [5.13, 2.35, 18.21], [1.71, 6.43, 18.36], [5.13, 5.79, 18.82], [1.71, 2.16, 18.97], [3.85, 0.45, 19.37], [6.4, 0.45, 19.37], [1.71, 4.35, 19.69], [1.71, 0.19, 20.14], [3.85, 3.72, 20.21], [6.4, 3.72, 20.21], [2.99, 6.05, 20.56], [0.43, 6.05, 20.56], [5.13, 1.88, 20.63], [5.13, 5.42, 21.08], [2.99, 1.62, 21.4], [0.43, 1.62, 21.4], [5.13, 7.62, 21.8], [1.71, 3.98, 21.95], [5.13, 3.35, 22.41], [1.71, 7.42, 22.56], [3.85, 5.71, 22.95], [6.4, 5.71, 22.95], [1.71, 1.91, 23.28], [1.71, 5.45, 23.73], [3.84, 1.28, 23.81], [6.4, 1.28, 23.81], [2.98, 3.6, 24.13], [0.44, 3.6, 24.13], [5.12, 7.13, 24.22], [5.12, 2.98, 24.66], [2.97, 6.9, 24.97], [0.44, 6.9, 24.97], [5.14, 5.16, 25.37], [1.69, 1.54, 25.63], [5.12, 0.86, 26.02], [1.7, 5.02, 26.18], [3.83, 3.24, 26.49], [6.4, 3.2, 26.49], [1.7, 7.25, 26.85], [1.69, 3.11, 27.41], [3.81, 6.54, 27.32], [6.45, 6.56, 27.34], [2.98, 1.22, 27.89], [0.43, 1.18, 27.99], [5.12, 4.63, 27.78], [5.09, 0.46, 28.24], [3.1, 4.25, 28.68], [0.31, 4.3, 28.59], [5.15, 2.56, 28.92], [5.14, 6.19, 29.4], [1.82, 0.27, 52.72], [2.85, 5.46, 51.48], [2.85, 2.78, 51.47], [6.41, 0.27, 51.19], [4.96, 2.14, 50.71], [4.97, 6.1, 50.71], [1.51, 0.27, 50.85], [1.63, 4.12, 50.81], [3.43, 0.26, 50.46], [0.37, 2.79, 50.14], [0.37, 5.46, 50.14], [4.33, 4.12, 49.42], [1.2, 0.27, 48.89], [5.12, 1.61, 48.3], [5.12, 6.63, 48.3], [2.07, 4.13, 47.85], [0.57, 6.05, 47.56], [0.58, 2.2, 47.56], [4.0, 4.12, 47.49], [3.97, 0.27, 47.49], [5.93, 4.12, 47.18], [2.81, 6.67, 46.65], [2.82, 1.58, 46.66], [6.67, 0.27, 46.22], [3.71, 4.12, 45.56], [0.72, 5.43, 45.12], [0.72, 2.82, 45.12], [4.44, 0.27, 44.58], [2.97, 2.19, 44.27], [2.97, 6.06, 44.27], [6.39, 0.27, 44.27], [6.39, 4.13, 44.27], [1.49, 0.27, 43.96], [5.22, 2.82, 43.42], [5.22, 5.44, 43.42], [2.23, 4.12, 42.98], [6.11, 0.27, 42.32], [3.12, 1.58, 41.89], [3.12, 6.67, 41.89], [6.85, 4.12, 41.35], [5.37, 6.04, 41.04], [5.37, 2.21, 41.04], [1.95, 4.13, 41.04], [1.95, 0.27, 41.04], [3.9, 4.12, 40.73], [0.78, 6.67, 40.19], [0.79, 1.58, 40.19], [4.63, 0.27, 39.75], [1.68, 4.12, 39.09], [5.52, 5.43, 38.66], [5.53, 2.82, 38.65], [2.41, 0.27, 38.12], [0.94, 2.19, 37.81], [0.94, 6.06, 37.81], [4.36, 0.27, 37.81], [4.36, 4.13, 37.81], [6.3, 0.27, 37.5], [3.19, 2.82, 36.96], [3.19, 5.44, 36.96], [0.2, 4.12, 36.52], [4.08, 0.27, 35.86], [1.14, 1.61, 35.29], [1.09, 6.64, 35.4], [4.81, 4.03, 34.91], [3.31, 6.05, 34.63], [3.35, 2.16, 34.32], [6.74, 4.06, 34.6], [6.78, 0.26, 34.54], [1.84, 4.11, 34.28], [5.6, 6.59, 33.83], [5.64, 1.55, 33.64], [2.21, 0.98, 32.59], [6.42, 4.0, 32.7], [3.25, 5.72, 32.3], [3.85, 3.08, 31.9], [0.13, 0.22, 31.02], [5.92, 2.38, 31.12], [5.53, 5.95, 31.56], [2.08, 0.22, 30.8], [2.35, 4.24, 31.39], [4.01, 0.47, 30.5], [1.43, 2.78, 30.47], [0.88, 5.42, 31.02], [1.9, 6.94, 29.12]], "largest_force_eV_per_A": 0.05}, "notes_on_the_results": {"warnings": ["YF₃'s bare levels, and so the dipole, are those of its partly filled plane, and may be far from a real surface's. So may the line-up, where the crystals hardly bond."]}, "run_times": ["structure search with the learned potential PET-MAD and D3 (180 atoms): 471 s on 16 vCPUs (Intel Xeon).", "r²SCAN+rVV10 potentials and edges of a bulk crystal in our DFT code, 2 runs (12 to 16 atoms): 5 s each on 16 vCPUs (AMD EPYC).", "HSE06 band edges of a bulk crystal in our DFT code, 2 runs (12 to 16 atoms): 8 to 9 s each on 16 vCPUs (AMD EPYC, Intel Xeon).", "r²SCAN+rVV10 relaxation of a slab in our DFT code, 3 runs (84 to 180 atoms): 66 to 647 s each on 16 vCPUs (AMD EPYC).", "r²SCAN+rVV10 single point of a slab in our DFT code, 3 runs (84 to 180 atoms): 53 to 339 s each on 16 vCPUs (AMD EPYC)."]}